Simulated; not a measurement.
{"material": "Pnma Sr₂Si(010) on P-3m1 BaMg₂Bi₂(0001)", "family": "junctions of semiconductors and insulators", "design": {"substrate": "BaMg2Bi2", "film": "Sr2Si", "fit": 1}, "method": "One abrupt interface between two stoichiometric slabs in vacuum, at 0 K, with the film strained to the substrate. Indices are on the axes of each space group's standard setting. Each crystal was relaxed beforehand in r²SCAN+rVV10 in VASP. The learned potential PET-MAD ranked its faces and endings, and with D3 chose the arrangement, and but for magnetic metals and some other magnets set the film's thinning and inner displacements and each slab's far face, which DFT holds as they are. r²SCAN+rVV10 in our DFT code (PAW, 480 eV, dipole correction) relaxed up to 6 Å on each side of the interface, and the same atoms of each slab alone, for up to three pairs of endings. The values are those of the pair with the highest work of separation less the cost of its two cuts, which is the potential's less what the bare slabs gain in DFT. Band edges are those of the unstrained bulk crystals in HSE06, plus any spin–orbit shift, lined up by the atoms' potentials in each slab's middle, and followed to the interface along any field there. The spin–orbit shifts of BaMg₂Bi₂ are HSE06's own, on that build. They're how far the whole zone's edges move, against the mean potential, when the coupling is turned on. The spin–orbit shifts of Sr₂Si are from r²SCAN in VASP.", "check_against_measurements": {"summary": "The valence offsets were compared with published measurements on 103 pairs, whatever face was measured, and the conduction offsets on 40, many of them derived from measured gaps. They were 0.91 and 0.93 eV off (root mean square). Half of the valence offsets were within 0.38 eV, but 19 missed by over 1 eV, and the worst by 3.9 eV. Sorted afterwards, those with a face that is said to be made neutral by a partly filled plane, or with a warning of a field, did no better than predicting no change, and those with a gap of over 6 eV were about 1.2 eV off. The work and the dipole are unchecked. About a fifth of the library was added after this comparison: most of its magnets, ordered alloys and semimetals, every crystal of over 24 atoms, and those with Pr, Nd or a noble gas.", "properties": {"valence offset": {"bar": "missed, with a mean error in a change of 0.92 eV, against a bar of 0.35 and 1.76 for predicting no change", "least_change_taken_as_resolved": "0.95 eV"}, "conduction offset": {"bar": "missed, with a mean error in a change of 0.70 eV, against a bar of 0.35 and 1.42 for predicting no change", "least_change_taken_as_resolved": "0.95 eV"}}}, "warnings": ["Nothing tests how far the two crystals would react in time, or whether this interface could be grown. Other faces, endings or oxygen contents can give very different values."], "caution": "Some of these results are doubtful; see the notes after them.", "substrate": {"formula": "BaMg2Bi2", "space_group": "P-3m1", "lattice_lengths_A": [4.86, 4.86, 8.248], "face": "(0001)", "cells_in_the_ending": 1, "outer_planes_before_relaxing": "Mg, Bi at 0.9 Å", "on_the_relaxed_bare_face": "each element's outermost atom lies at a depth of 0.0 Å for Mg, 0.6 Å for Bi and 2.9 Å for Ba", "hse06_gap_eV": 0.49, "r2scan_rvv10_gap_without_spin_orbit_coupling_eV": 1.05, "spin_orbit_coupling_included": true, "bare_ionisation_energy_eV": 3.52, "bare_electron_affinity_eV": 3.03}, "film": {"formula": "Sr2Si", "space_group": "Pnma", "lattice_lengths_A": [8.091, 5.12, 9.56], "face": "(010)", "cells_in_the_ending": 1, "outer_planes_before_relaxing": "Sr₄Si₂, Sr₄Si₂ at 2.6 Å", "on_the_relaxed_bare_face": "each element's outermost atom lies at a depth of 0.0 Å for Sr and 0.7 Å for Si", "note": "The lattice lengths are the unstrained crystal's, and the bare levels the strained film's.", "hse06_gap_eV": 0.79, "r2scan_rvv10_gap_without_spin_orbit_coupling_eV": 0.59, "spin_orbit_coupling_included": true, "bare_ionisation_energy_eV": 3.22, "bare_electron_affinity_eV": 2.43}, "fit": "1 cell of Sr₂Si(010) on 4 of BaMg₂Bi₂(0001), with [100] along [1-100], in 81.8 Å² and 114 atoms; the film is strained by +4.0% and +1.7% in the plane and −1.3% along its normal", "values": {"valence_offset_eV": -0.16, "conduction_offset_eV": 0.14, "work_of_separation_J_per_m2": 1.13, "shortest_distance_across_A": 2.57, "interface_dipole_eV": -0.46, "alignment": "between types I and II, as the two conduction edges are nearly level"}, "standard_errors": {}, "definitions": {"valence_offset_eV": "The film's valence edge less the substrate's.", "conduction_offset_eV": "The film's conduction edge less the substrate's.", "work_of_separation_J_per_m2": "The energy to part the interface into two relaxed slabs, with the film still strained.", "shortest_distance_across_A": "The shortest distance between an atom of the substrate and one of the film.", "interface_dipole_eV": "How far joining raises the film's levels against the substrate's, from where a common vacuum level puts them."}, "search": ["the learned potential PET-MAD, with D3's dispersion, relaxed 32 placings, and has a work of separation of 1.18 J/m² for this one", "BaMg₂Bi₂ ends, before relaxing and in one cell of its face, in Mg, Bi at 0.9 Å", "Sr₂Si ends, before relaxing and in one cell of its face, in Sr₄Si₂, Sr₄Si₂ at 2.6 Å"], "other_endings": [], "bonding": "shortest distance across 2.57 Å (Si–Mg, the film's atom first); contacts within 1.17 times their covalent radii and 0.7 Å of both atoms' shortest: Si–Mg 2.4 per nm² at 2.57 Å, Sr–Mg 4.9 per nm² at 3.62–3.82 Å, Sr–Bi 7.3 per nm² at 3.83–3.98 Å", "structure": {"cell_A": [[0.0, 8.419, 0.0], [-9.721, 0.0, 0.0], [0.0, 0.0, 60.48]], "symbols": "Mg Bi Ba Bi Mg Mg Bi Ba Bi Mg Mg Bi Ba Bi Mg Mg Bi Ba Bi Mg Mg Bi Ba Bi Mg Mg Bi Ba Bi Mg Mg Bi Ba Bi Mg Mg Bi Ba Bi Mg Mg Bi Ba Bi Mg Mg Bi Ba Bi Mg Mg Bi Ba Bi Mg Mg Bi Ba Bi Mg Sr Sr Sr Sr Si Si Sr Sr Sr Sr Si Si Sr Sr Sr Sr Si Si Sr Sr Sr Sr Si Si Sr Sr Sr Sr Si Si Sr Sr Sr Sr Si Si Sr Sr Sr Sr Si Si Sr Sr Sr Sr Si Si Sr Sr Sr Sr Si Si", "substrate_atoms": 60, "positions_from_the_learned_potential_A": [[-2.43, 1.41, 7.57], [-4.86, 2.81, 8.12], [-4.86, 0.0, 10.42], [-2.43, 1.4, 12.63], [-4.86, 2.81, 13.56], [-2.43, 1.4, 15.57], [-4.86, 2.81, 16.51], [-4.86, -0.0, 18.69], [-2.43, 1.4, 20.88], [-4.86, 2.81, 21.81], [-2.43, 1.4, 23.82], [-4.86, 2.81, 24.75], [-4.92, 0.05, 26.94], [-2.43, 1.36, 29.36], [-4.78, 2.92, 30.28], [-4.86, 5.61, 7.57], [-7.29, 7.02, 8.12], [-7.29, 4.21, 10.42], [-4.86, 5.61, 12.63], [-7.29, 7.02, 13.56], [-4.86, 5.61, 15.57], [-7.29, 7.02, 16.51], [-7.29, 4.21, 18.69], [-4.86, 5.61, 20.88], [-7.29, 7.02, 21.81], [-4.86, 5.61, 23.82], [-7.29, 7.02, 24.75], [-7.24, 4.25, 26.94], [-4.88, 5.68, 29.26], [-7.35, 7.13, 30.28], [-7.29, 1.41, 7.57], [-0.0, 2.81, 8.12], [-9.72, 0.0, 10.42], [-7.29, 1.4, 12.63], [0.0, 2.81, 13.56], [-7.29, 1.4, 15.57], [0.0, 2.81, 16.51], [0.0, 0.0, 18.69], [-7.29, 1.4, 20.88], [0.0, 2.81, 21.81], [-7.29, 1.4, 23.82], [0.0, 2.81, 24.75], [-9.66, 8.38, 26.88], [-7.27, 1.47, 29.26], [-0.02, 2.75, 29.42], [-0.0, 5.61, 7.57], [-2.43, 7.02, 8.12], [-2.43, 4.21, 10.42], [0.0, 5.61, 12.63], [-2.43, 7.02, 13.56], [0.0, 5.61, 15.57], [-2.43, 7.02, 16.51], [-2.43, 4.21, 18.69], [0.0, 5.61, 20.88], [-2.43, 7.02, 21.81], [0.0, 5.61, 23.82], [-2.43, 7.02, 24.75], [-2.49, 4.17, 26.87], [-9.72, 5.57, 29.4], [-2.41, 6.96, 29.41], [-2.03, 4.61, 52.24], [-0.35, 0.4, 52.24], [-7.36, 3.98, 52.9], [-4.76, 8.2, 52.91], [-4.59, 2.84, 52.31], [-7.52, 7.05, 52.29], [-5.29, 5.17, 50.07], [-6.82, 0.96, 50.05], [-9.19, 6.09, 49.96], [-2.92, 1.88, 49.97], [-2.61, 7.09, 50.2], [-9.5, 2.88, 50.19], [-1.94, 4.75, 47.48], [-0.45, 0.55, 47.48], [-7.74, 3.66, 47.48], [-4.35, 7.86, 47.48], [-4.64, 2.76, 47.48], [-7.47, 6.99, 47.48], [-5.29, 5.08, 44.95], [-6.79, 0.86, 44.95], [-9.22, 6.17, 44.95], [-2.88, 1.97, 44.95], [-2.59, 7.07, 44.95], [-9.48, 2.84, 44.95], [-1.94, 4.75, 42.43], [-0.45, 0.55, 42.43], [-7.74, 3.66, 42.43], [-4.35, 7.86, 42.43], [-4.64, 2.76, 42.42], [-7.47, 6.99, 42.43], [-5.29, 5.08, 39.9], [-6.79, 0.86, 39.9], [-9.22, 6.17, 39.9], [-2.88, 1.97, 39.9], [-2.59, 7.07, 39.9], [-9.48, 2.84, 39.9], [-1.94, 4.75, 37.37], [-0.45, 0.55, 37.37], [-7.74, 3.66, 37.37], [-4.35, 7.86, 37.37], [-4.64, 2.76, 37.37], [-7.47, 6.99, 37.37], [-5.34, 5.24, 34.83], [-6.78, 1.04, 34.84], [-9.3, 6.1, 34.91], [-2.82, 1.88, 34.9], [-2.61, 7.09, 34.68], [-9.51, 2.88, 34.7], [-2.16, 4.59, 32.36], [-0.25, 0.37, 32.35], [-7.55, 3.98, 32.03], [-4.58, 8.19, 32.04], [-4.76, 2.84, 32.85], [-7.37, 7.05, 32.85]], "relaxed_positions_A": [[-2.43, 1.41, 7.57], [-4.86, 2.81, 8.12], [-4.86, 0.0, 10.42], [-2.43, 1.4, 12.63], [-4.86, 2.81, 13.56], [-2.43, 1.4, 15.57], [-4.86, 2.81, 16.51], [-4.86, 0.0, 18.69], [-2.43, 1.4, 20.88], [-4.86, 2.81, 21.81], [-2.43, 1.4, 23.82], [-4.86, 2.81, 24.75], [-4.91, 0.04, 26.96], [-2.45, 1.36, 29.3], [-4.78, 2.92, 30.31], [-4.86, 5.61, 7.57], [-7.29, 7.02, 8.12], [-7.29, 4.21, 10.42], [-4.86, 5.61, 12.63], [-7.29, 7.02, 13.56], [-4.86, 5.61, 15.57], [-7.29, 7.02, 16.51], [-7.29, 4.21, 18.69], [-4.86, 5.61, 20.88], [-7.29, 7.02, 21.81], [-4.86, 5.61, 23.82], [-7.29, 7.02, 24.75], [-7.24, 4.25, 26.96], [-4.87, 5.68, 29.23], [-7.36, 7.13, 30.31], [-7.29, 1.41, 7.57], [-0.0, 2.81, 8.12], [-9.72, 0.0, 10.42], [-7.29, 1.4, 12.63], [0.0, 2.81, 13.56], [-7.29, 1.4, 15.57], [0.0, 2.81, 16.51], [0.0, 0.0, 18.69], [-7.29, 1.4, 20.88], [0.0, 2.81, 21.81], [-7.29, 1.4, 23.82], [0.0, 2.81, 24.75], [-9.66, 8.39, 26.9], [-7.27, 1.47, 29.23], [-0.03, 2.75, 29.49], [-0.0, 5.61, 7.57], [-2.43, 7.02, 8.12], [-2.43, 4.21, 10.42], [0.0, 5.61, 12.63], [-2.43, 7.02, 13.56], [0.0, 5.61, 15.57], [-2.43, 7.02, 16.51], [-2.43, 4.21, 18.69], [0.0, 5.61, 20.88], [-2.43, 7.02, 21.81], [0.0, 5.61, 23.82], [-2.43, 7.02, 24.75], [-2.48, 4.18, 26.9], [-9.69, 5.57, 29.31], [-2.4, 6.96, 29.48], [-2.04, 4.61, 52.27], [-0.36, 0.4, 52.26], [-7.38, 3.98, 52.93], [-4.77, 8.2, 52.94], [-4.6, 2.84, 52.33], [-7.53, 7.05, 52.32], [-5.3, 5.17, 50.1], [-6.83, 0.96, 50.07], [-9.2, 6.08, 49.99], [-2.93, 1.87, 50.0], [-2.62, 7.09, 50.23], [-9.51, 2.88, 50.22], [-1.95, 4.74, 47.51], [-0.46, 0.55, 47.51], [-7.75, 3.66, 47.51], [-4.36, 7.85, 47.51], [-4.65, 2.76, 47.51], [-7.48, 6.99, 47.51], [-5.3, 5.08, 44.98], [-6.8, 0.86, 44.98], [-9.23, 6.17, 44.98], [-2.9, 1.97, 44.98], [-2.6, 7.07, 44.98], [-9.5, 2.83, 44.98], [-1.95, 4.74, 42.46], [-0.46, 0.55, 42.45], [-7.75, 3.66, 42.45], [-4.36, 7.85, 42.45], [-4.65, 2.76, 42.45], [-7.48, 6.99, 42.45], [-5.3, 5.08, 39.93], [-6.8, 0.86, 39.93], [-9.23, 6.17, 39.93], [-2.9, 1.97, 39.93], [-2.6, 7.07, 39.93], [-9.5, 2.83, 39.93], [-1.95, 4.74, 37.4], [-0.46, 0.55, 37.4], [-7.75, 3.66, 37.4], [-4.36, 7.85, 37.4], [-4.65, 2.76, 37.4], [-7.48, 6.99, 37.4], [-5.35, 5.26, 34.87], [-6.78, 1.05, 34.88], [-9.29, 6.1, 34.96], [-2.84, 1.88, 34.95], [-2.61, 7.09, 34.7], [-9.52, 2.89, 34.7], [-2.17, 4.58, 32.47], [-0.24, 0.37, 32.46], [-7.57, 3.99, 32.1], [-4.57, 8.2, 32.1], [-4.78, 2.84, 32.88], [-7.35, 7.05, 32.88]], "largest_force_eV_per_A": 0.012}, "notes_on_the_results": {"warnings": ["The comparison with measurements had no search of the whole zone, and took every spin–orbit shift from r²SCAN, so it doesn't test how the edges of BaMg₂Bi₂ are found here."]}, "run_times": ["structure search with the learned potential PET-MAD and D3 (114 atoms): 212 s on 16 vCPUs (AMD EPYC).", "r²SCAN+rVV10 potentials and edges of a bulk crystal in our DFT code, 2 runs (5 to 12 atoms): 4 to 6 s each on 16 vCPUs (AMD EPYC).", "HSE06 band edges of a bulk crystal in our DFT code, 2 runs (5 to 12 atoms): 9 to 10 s each on 16 vCPUs (AMD EPYC).", "r²SCAN+rVV10 relaxation of a slab in our DFT code, 3 runs (54 to 114 atoms): 86 to 259 s each on 16 vCPUs (Intel Xeon).", "r²SCAN+rVV10 single point of a slab in our DFT code, 3 runs (54 to 114 atoms): 28 to 249 s each on 16 vCPUs (Intel Xeon).", "HSE06 band edges of BaMg₂Bi₂, at listed points and over the zone, in our DFT code (5 atoms): 14 s on 16 vCPUs (Intel Xeon).", "HSE06 band edges of BaMg₂Bi₂ over the zone, without and with spin–orbit coupling, each started from r²SCAN, in our DFT code (5 atoms): 392 s on 16 vCPUs (Intel Xeon).", "HSE06 band edges of Sr₂Si, at listed points and over the zone, in our DFT code (12 atoms): 13 s on 16 vCPUs (Intel Xeon)."]}